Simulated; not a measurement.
{"formula": "Ba2RhOF6", "space_group": "Cc", "property": "a calculation that gave no result", "of": {"calculation": "a switching path"}, "method": {"name": "a switching path, for the crystal as relaxed in r²SCAN", "program": "The DFT code for the ground state"}, "notes": ["The remaining notes are on the crystal's structure and ground state.", "r²SCAN can choose the wrong magnetic order, or give one to a crystal that really has none."], "caution": "The crystal's structure or ground state is in some doubt; see the notes after the results.", "structure": {"cell": {"a": 11.445, "b": 9.377, "c": 7.035, "beta": 125.48}, "sites": [["Ba", "4a", 0, 0.1208, 0], ["Ba", "4a", 0.2022, 0.3291, 0.6559], ["Rh", "4a", 0.3762, 0.003, 0.5402], ["O", "4a", 0.368, 0.0738, 0.783], ["F", "4a", 0.0026, 0.1479, 0.3754], ["F", "4a", 0.0635, 0.4082, 0.1753], ["F", "4a", 0.1863, 0.089, 0.8893], ["F", "4a", 0.2796, 0.185, 0.3779], ["F", "4a", 0.318, 0.4619, 0.0504], ["F", "4a", 0.4762, 0.1721, 0.2089]], "relaxed_in": "r²SCAN", "starting_structure": "a guess, made by putting other elements into another crystal's structure, and relaxing or resizing it with learned potentials"}, "ground_state": {"method": "r²SCAN", "program": "dft", "energy_above_hull_meV_per_atom": 3, "magnetic_order": "antiferromagnetic"}, "notes_on_the_results": {"notes": ["The polarisation would be the change from a reference, a non-polar structure halfway to the reversed crystal, and each near one that DFT was given couldn't be relaxed, or changed too far as it relaxed. The search went on to far references, which take a large shear, or a shift of over 1.2 Å for some atom or 0.56 Å as a root mean square. A far one, in space group C2/c, lies 59.6 meV per atom above the crystal. It gives no polarisation, since it came out with no gap, or one under 0.15 eV, which in a magnet may be a failing of the calculation. A far one, in space group C2/c, lies 101 meV per atom above the crystal. It gives no polarisation, since it came out with no gap, or one under 0.15 eV, which in a magnet may be a failing of the calculation. Of six far references that were found, DFT was given only the two that a learned potential, PET-OMat, chose after relaxing each itself. No value here is the potential's.", "The remaining notes are on the crystal's structure and ground state.", "In r²SCAN, a gap as narrow as this crystal's is often half the real one, or less."]}, "run_times": {"this_calculation": ["r²SCAN relaxation, 8 runs (20 atoms, spin-polarised): from 19 s (5×5×5 k-mesh, 2 steps) to 2.4 min (60 k-points, 19 steps) on 16 vCPUs, summing to 8.0 min.", "The learned potential PET-OMat, screening of polarisation-switching paths (20 atoms, 6 paths): 35 s on 4 vCPUs (AMD EPYC).", "r²SCAN single point, 2 runs (20 atoms, spin-polarised): 19 s (120 k-points) and 41 s (294 k-points) on 16 vCPUs (Intel Xeon).", "r²SCAN single point with band energies, 4 runs (20 atoms, 120 k-points, spin-polarised): from 22 s (bands at 14 k-points) to 73 s (bands at 116 k-points) on 16 vCPUs (Intel Xeon), summing to 2.8 min.", "Together these used 3.2 vCPU-hours."]}}